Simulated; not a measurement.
{"material": "P-3m1 HfS₂(0001) on C2/m Lu₂Si₂O₇(010)", "family": "junctions of semiconductors and insulators", "design": {"substrate": "Lu2Si2O7", "film": "HfS2", "fit": 1}, "method": "One abrupt interface between two stoichiometric slabs in vacuum, at 0 K, with the film strained to the substrate. Each crystal was relaxed beforehand in r²SCAN+rVV10 in VASP. The learned potential PET-MAD ranked its faces and endings, and with D3 chose the arrangement, and but for a ferromagnet set the film's thinning and inner displacements and each slab's far face, which DFT holds as they are. r²SCAN+rVV10 in our DFT code (PAW, 480 eV, dipole correction) relaxed up to 6 Å on each side of the interface, and the same atoms of each slab alone, for up to three pairs of endings. The values are those of the pair with the highest work of separation less what its two cuts cost in the potential. Band edges are those of the unstrained bulk crystals in HSE06, plus any spin–orbit shift from r²SCAN in VASP, lined up by the atoms' potentials in each slab's middle, and followed to the interface along any field there.", "check_against_measurements": {"summary": "The valence offsets were compared with published measurements on 103 pairs, whatever face was measured, and the conduction offsets on 40, many of them derived from measured gaps. They were 0.91 and 0.93 eV off (root mean square). Half of the valence offsets were within 0.38 eV, but 19 missed by over 1 eV, and the worst by 3.9 eV. Sorted afterwards, those with a face that is said to be made neutral by a partly filled plane, or with a warning of a field, did no better than predicting no change, and those with a gap of over 6 eV were about 1.2 eV off. The work and the dipole are unchecked. About a fifth of the library was added after this comparison: most of its magnets, ordered alloys and semimetals, every crystal of over 24 atoms, and those with Pr, Nd or a noble gas.", "properties": {"valence offset": {"bar": "missed, with a mean error in a change of 0.92 eV, against a bar of 0.35 and 1.76 for predicting no change", "least_change_taken_as_resolved": "0.95 eV"}, "conduction offset": {"bar": "missed, with a mean error in a change of 0.70 eV, against a bar of 0.35 and 1.42 for predicting no change", "least_change_taken_as_resolved": "0.95 eV"}}}, "known_limit": "Where our DFT code holds a lanthanide's 4f shell in the core, it uses pslibrary's PAW files with an added f projector. That projector was set by agreement with VASP, so a repeat in VASP isn't wholly independent.", "warnings": ["The 4f electrons of Lu are held in the core, as for a trivalent atom.", "Nothing tests whether the two crystals would react, or whether this interface could be grown. Other faces, endings or oxygen contents can give very different values."], "substrate": {"formula": "Lu2Si2O7", "space_group": "C2/m", "lattice_lengths_A": [6.701, 8.735, 4.699], "face": "(010)", "cells_in_the_ending": 1, "outer_planes_before_relaxing": "Lu, O₂ at 0.3 Å, Si₂O₃ at 1.7 Å", "hse06_gap_eV": 6.72, "spin_orbit_coupling_included": true, "bare_ionisation_energy_eV": 6.61, "bare_electron_affinity_eV": -0.11}, "film": {"formula": "HfS2", "space_group": "P-3m1", "lattice_lengths_A": [3.63, 3.63, 5.885], "face": "(0001)", "cells_in_the_ending": 1, "outer_planes_before_relaxing": "S, Hf at 1.4 Å, S at 2.9 Å", "hse06_gap_eV": 1.85, "spin_orbit_coupling_included": true, "bare_ionisation_energy_eV": 6.85, "bare_electron_affinity_eV": 5.0}, "fit": "8 cells of HfS₂(0001) on 3 of Lu₂Si₂O₇(010), with [11-20] along [101], in 92.4 Å² and 261 atoms; the film is strained by +4.7% and −3.3% in the plane and +0.0% along its normal", "values": {"valence_offset_eV": -0.27, "conduction_offset_eV": -5.15, "work_of_separation_J_per_m2": 0.44, "shortest_distance_across_A": 2.8, "interface_dipole_eV": -0.03, "alignment": "staggered (type II), with the lower conduction edge in HfS₂ and the higher valence edge in Lu₂Si₂O₇"}, "standard_errors": {}, "definitions": {"valence_offset_eV": "The film's valence edge less the substrate's.", "conduction_offset_eV": "The film's conduction edge less the substrate's.", "work_of_separation_J_per_m2": "The energy to part the interface into two relaxed slabs, with the film still strained.", "shortest_distance_across_A": "The shortest distance between an atom of the substrate and one of the film.", "interface_dipole_eV": "How far joining raises the film's levels against the substrate's, from where a common vacuum level puts them."}, "search": ["the learned potential PET-MAD, with D3's dispersion, relaxed 32 placings, and has a work of separation of 0.66 J/m² for this one", "Lu₂Si₂O₇ ends, before relaxing and in one cell of its face, in Lu, O₂ at 0.3 Å, Si₂O₃ at 1.7 Å", "HfS₂ ends, before relaxing and in one cell of its face, in S, Hf at 1.4 Å, S at 2.9 Å"], "other_endings": [], "bonding": "shortest distance across 2.80 Å (S–Lu, the film's atom first); contacts within 1.17 times their covalent radii and 0.7 Å of both atoms' shortest: S–Lu 4.3 per nm² at 2.80–3.23 Å", "structure": {"cell_A": [[3.291, 6.552, 0.0], [-10.807, 6.552, 0.0], [0.0, 0.0, 57.6]], "symbols": "Lu O O Si Si O O O O O Lu Lu O O Si Si O O O O O Lu Lu O O Si Si O O O O O Lu Lu O O Si Si O O O O O Lu Lu O O Si Si O O O O O Lu Lu O O Si Si O O O O O Lu Lu O O Si Si O O O O O Lu Lu O O Si Si O O O O O Lu Lu O O Si Si O O O O O Lu Lu O O Si Si O O O O O Lu Lu O O Si Si O O O O O Lu Lu O O Si Si O O O O O Lu Lu O O Si Si O O O O O Lu Lu O O Si Si O O O O O Lu Lu O O Si Si O O O O O Lu S Hf S S Hf S S Hf S S Hf S S Hf S S Hf S S Hf S S Hf S S Hf S S Hf S S Hf S S Hf S S Hf S S Hf S S Hf S S Hf S S Hf S S Hf S S Hf S S Hf S S Hf S S Hf S S Hf S S Hf S S Hf S S Hf S S Hf S S Hf S S Hf S S Hf S S Hf S S Hf S", "substrate_atoms": 165, "positions_from_the_learned_potential_A": [[-2.12, 9.82, 6.98], [-5.29, 8.32, 6.99], [-6.92, 4.79, 6.99], [-7.71, 5.12, 8.35], [-4.5, 7.98, 8.35], [-3.76, 6.55, 8.37], [-5.69, 10.63, 8.51], [-3.23, 9.02, 8.51], [-6.79, 5.02, 9.72], [-5.42, 8.08, 9.72], [-5.4, 3.28, 10.2], [-6.11, 6.55, 11.1], [-6.11, 11.39, 11.52], [-2.82, 8.26, 11.52], [-3.73, 8.38, 12.86], [-5.19, 11.28, 12.86], [-4.46, 9.83, 12.86], [-4.94, 7.29, 12.86], [-7.27, 5.81, 12.86], [-2.81, 8.27, 14.19], [-6.12, 11.38, 14.19], [-6.11, 6.55, 14.54], [-6.81, 9.83, 15.54], [-5.41, 8.11, 15.88], [-6.8, 5.0, 15.88], [-7.73, 5.1, 17.22], [-4.49, 8.0, 17.22], [-3.76, 6.55, 17.22], [-5.65, 10.57, 17.22], [-3.28, 9.09, 17.22], [-6.8, 5.0, 18.56], [-5.41, 8.11, 18.56], [-6.81, 9.83, 18.91], [-6.11, 6.55, 19.91], [-6.12, 11.38, 20.25], [-2.81, 8.27, 20.25], [-3.73, 8.38, 21.59], [-5.19, 11.28, 21.59], [-4.46, 9.83, 21.59], [-4.94, 7.29, 21.59], [-7.27, 5.81, 21.59], [-2.81, 8.26, 22.91], [-6.12, 11.38, 22.92], [-6.11, 6.55, 23.36], [-6.82, 9.83, 24.31], [-5.42, 8.1, 24.68], [-6.83, 5.0, 24.7], [-7.71, 5.11, 26.09], [-4.52, 7.98, 26.07], [-3.78, 6.54, 25.98], [-5.69, 10.63, 25.99], [-3.25, 9.01, 25.94], [-6.86, 4.82, 27.41], [-5.36, 8.25, 27.4], [-6.82, 9.83, 27.59], [-6.82, 9.82, 6.98], [0.82, 1.76, 6.99], [-8.33, 11.34, 6.99], [1.69, 5.12, 8.35], [-9.2, 7.98, 8.35], [-8.46, 6.55, 8.37], [0.42, 4.08, 8.51], [-7.93, 9.02, 8.51], [-8.2, 11.57, 9.72], [0.69, 1.53, 9.72], [-6.81, 9.83, 10.2], [3.29, 6.55, 11.1], [-0.0, 4.84, 11.52], [-7.52, 8.26, 11.52], [-8.43, 8.38, 12.86], [0.92, 4.73, 12.86], [1.65, 3.28, 12.86], [-9.64, 7.29, 12.86], [2.13, 5.81, 12.86], [-7.51, 8.27, 14.19], [-0.01, 4.83, 14.19], [-0.0, 0.0, 14.54], [-0.7, 3.28, 15.54], [0.69, 1.55, 15.88], [-8.21, 11.55, 15.88], [1.67, 5.1, 17.22], [-9.19, 8.0, 17.22], [-8.46, 6.55, 17.22], [0.46, 4.02, 17.22], [-7.98, 9.09, 17.22], [-8.21, 11.55, 18.56], [0.69, 1.55, 18.56], [-0.7, 3.28, 18.91], [-0.0, 0.0, 19.91], [-0.01, 4.83, 20.25], [-7.51, 8.27, 20.25], [-8.43, 8.38, 21.59], [0.92, 4.73, 21.59], [-9.16, 9.83, 21.59], [-9.64, 7.29, 21.59], [2.13, 5.81, 21.59], [-7.51, 8.27, 22.92], [-0.01, 4.84, 22.91], [-10.8, 6.55, 23.36], [-0.68, 3.28, 24.28], [0.72, 1.55, 24.7], [-8.21, 11.54, 24.68], [1.7, 5.12, 26.07], [-9.2, 7.99, 26.1], [-8.46, 6.55, 26.05], [0.43, 4.09, 25.95], [-7.93, 9.02, 25.99], [-8.26, 11.41, 27.4], [0.75, 1.72, 27.42], [-0.73, 3.28, 27.51], [-0.71, 3.27, 6.98], [-0.59, 8.32, 6.99], [-2.22, 4.79, 6.99], [-3.01, 5.12, 8.35], [0.2, 7.98, 8.35], [0.94, 6.55, 8.37], [-4.28, 4.08, 8.51], [-1.82, 2.46, 8.51], [-2.09, 5.02, 9.72], [-0.72, 8.08, 9.72], [-0.7, 3.28, 10.2], [-1.41, 6.55, 11.1], [-4.7, 4.84, 11.52], [-1.41, 1.71, 11.52], [-2.33, 1.82, 12.86], [-3.78, 4.73, 12.86], [-3.05, 3.28, 12.86], [-0.24, 7.29, 12.86], [-2.57, 5.81, 12.86], [-1.4, 1.72, 14.19], [-4.71, 4.83, 14.19], [-1.41, 6.55, 14.54], [-5.4, 3.28, 15.54], [-0.71, 8.11, 15.88], [-2.1, 5.0, 15.88], [-3.03, 5.1, 17.22], [0.21, 8.0, 17.22], [0.94, 6.55, 17.22], [-4.24, 4.02, 17.22], [-1.87, 2.53, 17.22], [-2.1, 5.0, 18.56], [-0.71, 8.11, 18.56], [-5.4, 3.28, 18.91], [-1.41, 6.55, 19.91], [-4.71, 4.83, 20.25], [-1.4, 1.72, 20.25], [-2.33, 1.82, 21.59], [-3.78, 4.73, 21.59], [-3.05, 3.28, 21.59], [-0.24, 7.29, 21.59], [-2.57, 5.81, 21.59], [-1.4, 1.72, 22.91], [-4.71, 4.83, 22.91], [-1.41, 6.55, 23.35], [-2.13, 9.82, 24.27], [-0.71, 8.1, 24.68], [-2.1, 5.0, 24.68], [-3.02, 5.11, 26.05], [0.2, 7.98, 26.05], [0.96, 6.56, 25.97], [-4.27, 4.07, 25.92], [-1.83, 2.48, 25.92], [-2.21, 4.83, 27.4], [-0.6, 8.26, 27.4], [-5.38, 3.26, 27.49], [-6.68, 8.93, 50.62], [-8.42, 7.8, 49.19], [-6.64, 6.68, 47.77], [-6.74, 8.84, 44.75], [-8.48, 7.72, 43.32], [-6.7, 6.6, 41.9], [-6.74, 8.84, 38.87], [-8.48, 7.72, 37.44], [-6.7, 6.6, 36.01], [-6.81, 8.73, 33.0], [-8.56, 7.59, 31.58], [-6.79, 6.5, 30.14], [-4.8, 5.66, 50.62], [-6.54, 4.52, 49.19], [-4.76, 3.41, 47.77], [-4.86, 5.56, 44.75], [-6.6, 4.44, 43.32], [-4.82, 3.32, 41.9], [-4.86, 5.56, 38.87], [-6.6, 4.44, 37.44], [-4.82, 3.32, 36.01], [-4.95, 5.49, 33.01], [-6.72, 4.4, 31.62], [-4.9, 3.24, 30.2], [-8.32, 5.66, 50.62], [-6.78, 11.08, 49.19], [-4.99, 9.96, 47.77], [-8.39, 5.56, 44.75], [-6.84, 10.99, 43.32], [-5.05, 9.87, 41.9], [-8.39, 5.56, 38.87], [-6.84, 10.99, 37.44], [-5.05, 9.87, 36.01], [-8.47, 5.47, 33.05], [-6.92, 10.9, 31.65], [-5.16, 9.82, 30.14], [-3.15, 8.93, 50.62], [-4.9, 7.8, 49.19], [-3.11, 6.68, 47.77], [-3.22, 8.84, 44.75], [-4.96, 7.72, 43.32], [-3.17, 6.6, 41.9], [-3.22, 8.84, 38.87], [-4.96, 7.72, 37.44], [-3.17, 6.6, 36.01], [-3.3, 8.75, 32.96], [-5.04, 7.62, 31.54], [-3.24, 6.48, 30.14], [-1.27, 5.66, 50.62], [-3.02, 4.52, 49.19], [-1.23, 3.41, 47.77], [-1.34, 5.56, 44.75], [-3.08, 4.44, 43.32], [-1.29, 3.32, 41.9], [-1.34, 5.56, 38.87], [-3.08, 4.44, 37.44], [-1.29, 3.32, 36.01], [-1.4, 5.46, 33.02], [-3.16, 4.39, 31.63], [-1.38, 3.2, 30.2], [0.61, 2.38, 50.62], [-1.14, 1.25, 49.19], [-10.16, 6.68, 47.77], [0.54, 2.29, 44.75], [-1.2, 1.17, 43.32], [-10.22, 6.6, 41.9], [0.54, 2.29, 38.87], [-1.2, 1.17, 37.44], [-10.22, 6.6, 36.01], [0.47, 2.18, 33.0], [-1.27, 1.0, 31.61], [-10.31, 6.46, 30.17], [-2.92, 2.38, 50.62], [-1.37, 7.8, 49.19], [0.41, 6.68, 47.77], [-2.98, 2.29, 44.75], [-1.43, 7.72, 43.32], [0.35, 6.6, 41.9], [-2.98, 2.29, 38.87], [-1.43, 7.72, 37.44], [0.35, 6.6, 36.01], [-3.07, 2.19, 32.98], [-1.5, 7.57, 31.58], [0.28, 6.46, 30.15], [2.25, 5.66, 50.62], [0.51, 4.52, 49.19], [-8.52, 9.96, 47.77], [2.19, 5.56, 44.75], [0.45, 4.44, 43.32], [-8.58, 9.87, 41.9], [2.19, 5.56, 38.87], [0.45, 4.44, 37.44], [-8.58, 9.87, 36.01], [2.1, 5.45, 33.06], [0.39, 4.34, 31.61], [-8.64, 9.77, 30.15]], "relaxed_positions_A": [[-2.12, 9.82, 6.98], [-5.29, 8.32, 6.99], [-6.92, 4.79, 6.99], [-7.71, 5.12, 8.35], [-4.5, 7.98, 8.35], [-3.76, 6.55, 8.37], [-5.69, 10.63, 8.51], [-3.23, 9.02, 8.51], [-6.79, 5.02, 9.72], [-5.42, 8.08, 9.72], [-5.4, 3.28, 10.2], [-6.11, 6.55, 11.1], [-6.11, 11.39, 11.52], [-2.82, 8.26, 11.52], [-3.73, 8.38, 12.86], [-5.19, 11.28, 12.86], [-4.46, 9.83, 12.86], [-4.94, 7.29, 12.86], [-7.27, 5.81, 12.86], [-2.81, 8.27, 14.19], [-6.12, 11.38, 14.19], [-6.11, 6.55, 14.54], [-6.81, 9.83, 15.54], [-5.41, 8.11, 15.88], [-6.8, 5.0, 15.88], [-7.73, 5.1, 17.22], [-4.49, 8.0, 17.22], [-3.76, 6.55, 17.22], [-5.65, 10.57, 17.22], [-3.28, 9.09, 17.22], [-6.8, 5.0, 18.56], [-5.41, 8.11, 18.56], [-6.81, 9.83, 18.91], [-6.11, 6.55, 19.91], [-6.12, 11.38, 20.25], [-2.81, 8.27, 20.25], [-3.73, 8.38, 21.59], [-5.19, 11.28, 21.59], [-4.46, 9.83, 21.59], [-4.94, 7.29, 21.59], [-7.27, 5.81, 21.59], [-2.8, 8.26, 22.92], [-6.12, 11.39, 22.92], [-6.11, 6.55, 23.3], [-6.81, 9.83, 24.25], [-5.43, 8.09, 24.68], [-6.8, 5.02, 24.69], [-7.71, 5.12, 26.06], [-4.51, 7.98, 26.03], [-3.77, 6.55, 26.03], [-5.69, 10.63, 25.93], [-3.25, 9.02, 25.9], [-6.89, 4.79, 27.41], [-5.34, 8.28, 27.39], [-6.81, 9.83, 27.47], [-6.82, 9.82, 6.98], [0.82, 1.76, 6.99], [-8.33, 11.34, 6.99], [1.69, 5.12, 8.35], [-9.2, 7.98, 8.35], [-8.46, 6.55, 8.37], [0.42, 4.08, 8.51], [-7.93, 9.02, 8.51], [-8.2, 11.57, 9.72], [0.69, 1.53, 9.72], [-6.81, 9.83, 10.2], [3.29, 6.55, 11.1], [-0.0, 4.84, 11.52], [-7.52, 8.26, 11.52], [-8.43, 8.38, 12.86], [0.92, 4.73, 12.86], [1.65, 3.28, 12.86], [-9.64, 7.29, 12.86], [2.13, 5.81, 12.86], [-7.51, 8.27, 14.19], [-0.01, 4.83, 14.19], [0.0, 0.0, 14.54], [-0.7, 3.28, 15.54], [0.69, 1.55, 15.88], [-8.21, 11.55, 15.88], [1.67, 5.1, 17.22], [-9.19, 8.0, 17.22], [-8.46, 6.55, 17.22], [0.46, 4.02, 17.22], [-7.98, 9.09, 17.22], [-8.21, 11.55, 18.56], [0.69, 1.55, 18.56], [-0.7, 3.28, 18.91], [0.0, 0.0, 19.91], [-0.01, 4.83, 20.25], [-7.51, 8.27, 20.25], [-8.43, 8.38, 21.59], [0.92, 4.73, 21.59], [-9.16, 9.83, 21.59], [-9.64, 7.29, 21.59], [2.13, 5.81, 21.59], [-7.5, 8.27, 22.92], [-0.01, 4.84, 22.92], [-10.8, 6.55, 23.3], [-0.69, 3.28, 24.23], [0.69, 1.53, 24.69], [-8.19, 11.56, 24.67], [1.7, 5.12, 26.04], [-9.21, 7.99, 26.06], [-8.46, 6.55, 26.1], [0.43, 4.08, 25.91], [-7.93, 9.03, 25.93], [-8.29, 11.38, 27.39], [0.77, 1.76, 27.41], [-0.73, 3.28, 27.42], [-0.71, 3.27, 6.98], [-0.59, 8.32, 6.99], [-2.22, 4.79, 6.99], [-3.01, 5.12, 8.35], [0.2, 7.98, 8.35], [0.94, 6.55, 8.37], [-4.28, 4.08, 8.51], [-1.82, 2.46, 8.51], [-2.09, 5.02, 9.72], [-0.72, 8.08, 9.72], [-0.7, 3.28, 10.2], [-1.41, 6.55, 11.1], [-4.7, 4.84, 11.52], [-1.41, 1.71, 11.52], [-2.33, 1.82, 12.86], [-3.78, 4.73, 12.86], [-3.05, 3.28, 12.86], [-0.24, 7.29, 12.86], [-2.57, 5.81, 12.86], [-1.4, 1.72, 14.19], [-4.71, 4.83, 14.19], [-1.41, 6.55, 14.54], [-5.4, 3.28, 15.54], [-0.71, 8.11, 15.88], [-2.1, 5.0, 15.88], [-3.03, 5.1, 17.22], [0.21, 8.0, 17.22], [0.94, 6.55, 17.22], [-4.24, 4.02, 17.22], [-1.87, 2.53, 17.22], [-2.1, 5.0, 18.56], [-0.71, 8.11, 18.56], [-5.4, 3.28, 18.91], [-1.41, 6.55, 19.91], [-4.71, 4.83, 20.25], [-1.4, 1.72, 20.25], [-2.33, 1.82, 21.59], [-3.78, 4.73, 21.59], [-3.05, 3.28, 21.59], [-0.24, 7.29, 21.59], [-2.57, 5.81, 21.59], [-1.39, 1.71, 22.92], [-4.72, 4.84, 22.92], [-1.41, 6.55, 23.3], [-2.13, 9.83, 24.22], [-0.74, 8.09, 24.67], [-2.08, 5.02, 24.68], [-3.01, 5.12, 26.02], [0.2, 7.99, 26.02], [0.95, 6.56, 26.03], [-4.28, 4.08, 25.87], [-1.83, 2.48, 25.88], [-2.22, 4.8, 27.39], [-0.6, 8.3, 27.39], [-5.38, 3.28, 27.4], [-6.68, 8.94, 50.59], [-8.42, 7.81, 49.17], [-6.64, 6.69, 47.74], [-6.74, 8.84, 44.72], [-8.48, 7.72, 43.3], [-6.7, 6.6, 41.87], [-6.74, 8.84, 38.84], [-8.48, 7.72, 37.41], [-6.7, 6.6, 35.99], [-6.81, 8.72, 32.97], [-8.55, 7.6, 31.53], [-6.79, 6.49, 30.1], [-4.8, 5.66, 50.59], [-6.54, 4.53, 49.17], [-4.76, 3.41, 47.74], [-4.86, 5.57, 44.72], [-6.6, 4.45, 43.3], [-4.82, 3.32, 41.87], [-4.86, 5.57, 38.84], [-6.6, 4.45, 37.41], [-4.82, 3.32, 35.99], [-4.95, 5.49, 32.98], [-6.72, 4.39, 31.58], [-4.9, 3.23, 30.16], [-8.32, 5.66, 50.59], [-6.77, 11.08, 49.17], [-4.99, 9.96, 47.74], [-8.39, 5.57, 44.72], [-6.84, 11.0, 43.3], [-5.05, 9.88, 41.87], [-8.39, 5.57, 38.84], [-6.84, 11.0, 37.41], [-5.05, 9.88, 35.99], [-8.47, 5.47, 33.02], [-6.92, 10.89, 31.6], [-5.15, 9.81, 30.11], [-3.15, 8.94, 50.59], [-4.9, 7.81, 49.17], [-3.11, 6.69, 47.74], [-3.22, 8.84, 44.72], [-4.96, 7.72, 43.3], [-3.17, 6.6, 41.87], [-3.22, 8.84, 38.84], [-4.96, 7.72, 37.41], [-3.17, 6.6, 35.99], [-3.31, 8.74, 32.94], [-5.04, 7.62, 31.48], [-3.24, 6.47, 30.1], [-1.27, 5.66, 50.59], [-3.02, 4.53, 49.17], [-1.23, 3.41, 47.74], [-1.34, 5.57, 44.72], [-3.08, 4.45, 43.3], [-1.29, 3.32, 41.87], [-1.34, 5.57, 38.84], [-3.08, 4.45, 37.41], [-1.29, 3.32, 35.99], [-1.41, 5.45, 32.99], [-3.17, 4.38, 31.58], [-1.38, 3.19, 30.17], [0.61, 2.39, 50.59], [-1.14, 1.25, 49.17], [-10.16, 6.69, 47.74], [0.54, 2.29, 44.72], [-1.2, 1.17, 43.3], [-10.22, 6.6, 41.87], [0.54, 2.29, 38.84], [-1.2, 1.17, 37.41], [-10.22, 6.6, 35.99], [0.47, 2.17, 32.98], [-1.26, 1.0, 31.57], [-10.31, 6.47, 30.13], [-2.92, 2.39, 50.59], [-1.37, 7.81, 49.17], [0.41, 6.69, 47.74], [-2.98, 2.29, 44.72], [-1.43, 7.72, 43.3], [0.35, 6.6, 41.87], [-2.98, 2.29, 38.84], [-1.43, 7.72, 37.41], [0.35, 6.6, 35.99], [-3.07, 2.19, 32.96], [-1.5, 7.57, 31.54], [0.29, 6.46, 30.13], [2.25, 5.66, 50.59], [0.51, 4.53, 49.17], [-8.51, 9.96, 47.74], [2.19, 5.57, 44.72], [0.45, 4.45, 43.3], [-8.58, 9.88, 41.87], [2.19, 5.57, 38.84], [0.45, 4.45, 37.41], [-8.58, 9.88, 35.99], [2.1, 5.44, 33.03], [0.39, 4.33, 31.57], [-8.65, 9.76, 30.12]], "largest_force_eV_per_A": 0.064}, "run_times": ["structure search with the learned potential PET-MAD and D3 (261 atoms): 895 s on 16 vCPUs (AMD EPYC).", "r²SCAN+rVV10 potentials and edges of a bulk crystal in our DFT code (11 atoms): 4 s on 16 vCPUs (AMD EPYC).", "HSE06 band edges of a bulk crystal in our DFT code (11 atoms): 17 s on 16 vCPUs (AMD EPYC).", "r²SCAN+rVV10 potentials and edges of a bulk crystal in our DFT code (3 atoms): 5 s on 16 vCPUs (AMD EPYC).", "HSE06 band edges of a bulk crystal in our DFT code (3 atoms): 8 s on 16 vCPUs (AMD EPYC).", "r²SCAN+rVV10 relaxation of a slab in our DFT code, 2 runs (165 to 261 atoms): 434 to 2,730 s each on 16 vCPUs (AMD EPYC).", "r²SCAN+rVV10 single point of a slab in our DFT code (261 atoms): 617 s on 60 vCPUs (AMD EPYC).", "r²SCAN+rVV10 single point of a slab in our DFT code (165 atoms): 472 s on 16 vCPUs (Intel Xeon).", "r²SCAN+rVV10 relaxation of a slab in our DFT code (96 atoms): 38 s on 16 vCPUs (AMD EPYC).", "r²SCAN+rVV10 single point of a slab in our DFT code (96 atoms): 69 s on 16 vCPUs (AMD EPYC)."]}